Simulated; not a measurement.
{"material": "I4₁md NbP(101) on P6₃/mmc MoTe₂(0001)", "family": "metals on semiconductors and insulators", "design": {"substrate": "MoTe2", "film": "NbP", "fit": 1}, "method": "One abrupt interface between two stoichiometric slabs in vacuum, at 0 K, with the film strained to the substrate. Each crystal was relaxed beforehand in r²SCAN+rVV10 in VASP. The learned potential PET-MAD ranked its faces and endings, and with D3 chose the arrangement, and but for a ferromagnet set the film's thinning and inner displacements and each slab's far face, which DFT holds as they are. r²SCAN+rVV10 in our DFT code (PAW, 480 eV, dipole correction) relaxed up to 6 Å on each side of the interface, and the same atoms of each slab alone, for up to three pairs of endings. The values are those of the pair with the highest work of separation less what its two cuts cost in the potential. Band edges are those of the unstrained bulk crystals in HSE06, plus any spin–orbit shift from r²SCAN in VASP, lined up by the atoms' potentials in each slab's middle, and followed to the interface along any field there.", "check_against_measurements": {"summary": "The barriers were compared with published measurements on 249 pairs, whatever face was measured and with a pair's two barriers related by its measured gap, and were 0.45 eV off for electrons and 0.53 for holes (root mean square), with the largest misses on wide gaps. Their differences between two substrates under one metal beat predicting none, though for electrons only narrowly without the gaps of over 5 eV, but those between two metals on one substrate didn't: they were 0.44 eV off against 0.38, though 70% of those measured at 0.2 eV or more had the right sign. The works were compared with those of 62 pairs, mostly from liquid drops on ceramics or glass and then raised by 28% (the median by which the solid metals' calculated surface energies exceed their liquids' measured surface tensions), and were 0.76 J/m² too high on average, most of all on nitrides, SiC and diamond, and their differences were worse than predicting none (1.04 against 0.54 J/m²). The dipole is unchecked. Where two metals' barriers were calculated to differ by 0.65 eV or more, the measured difference was typically a third of that, so a ranking of metals is the calculation's, and may not hold in real contacts. The 25 electron barriers that were calculated at 0.6 eV or less, with 1.5 eV or more for holes, were 0.5 eV too low on average. About a fifth of the library was added after this comparison: most of its magnets, ordered alloys and semimetals, every crystal of over 24 atoms, and those with Pr, Nd or a noble gas. Eleven electron barriers with those metals, seven of them Cr's, were then 0.77 eV off, or 0.43 without Cr on BN, which was 2.2 eV too low. Three more were stopped unfinished.", "properties": {"electron barrier": {"bar": "missed, with an error in a change of substrate of 0.63 eV, against a bar of 0.40 and 1.31 for predicting no change", "least_change_taken_as_resolved": "0.65 eV"}, "hole barrier": {"bar": "missed, with an error in a change of substrate of 0.80 eV, against a bar of 0.40 and 1.71 for predicting no change", "least_change_taken_as_resolved": "0.8 eV"}}, "failed": {"a barrier's change between two metals on one substrate": "an error of 0.44 eV, against a bar of 0.40 and 0.38 for predicting no change", "work of separation": "an error in a change of 1.04 J/m², against a bar of 0.45 and 0.54 for predicting no change"}}, "known_limit": "Against measurements of liquid metals on crystals with a gap, this method's works of separation did worse than predicting no change. They are those of ideal, clean faces, and can be many times the measured ones, above all on diamond, SiC and nitrides. Where a line on other endings gives only their values, their warnings weren't printed. Such an ending may have a field, charge in its bands, next to no gap or rearranged atoms, as about half of those in a test of junctions did.", "warnings": ["Nothing tests whether the two crystals would react, or whether this interface could be grown. Other faces, endings or oxygen contents can give very different values."], "substrate": {"formula": "MoTe2", "space_group": "P6_3/mmc", "lattice_lengths_A": [3.546, 3.546, 14.239], "face": "(0001)", "cells_in_the_ending": 1, "outer_planes_before_relaxing": "Te, Mo at 1.8 Å", "hse06_gap_eV": 1.21, "spin_orbit_coupling_included": true, "bare_ionisation_energy_eV": 5.14, "bare_electron_affinity_eV": 3.93}, "film": {"formula": "NbP", "space_group": "I4_1md", "lattice_lengths_A": [3.334, 3.334, 11.399], "face": "(101)", "cells_in_the_ending": 1, "outer_planes_before_relaxing": "P, Nb at 0.5 Å, Nb at 1.3 Å, P at 2.4 Å", "bare_work_function_eV": 4.55}, "fit": "4 cells of NbP(101) on 7 of MoTe₂(0001), with [11-1] along [1-100], in 76.2 Å² and 148 atoms; the film is strained by +0.6% and −4.4% in the plane and +1.8% along its normal", "values": {"electron_barrier_eV": 0.34, "hole_barrier_eV": 0.87, "work_of_separation_J_per_m2": 0.63, "shortest_distance_across_A": 2.97, "interface_dipole_eV": 0.28}, "standard_errors": {}, "definitions": {"electron_barrier_eV": "The substrate's conduction edge less the Fermi level.", "hole_barrier_eV": "The Fermi level less the substrate's valence edge.", "work_of_separation_J_per_m2": "The energy to part the interface into two relaxed slabs, with the film still strained.", "shortest_distance_across_A": "The shortest distance between an atom of the substrate and one of the film.", "interface_dipole_eV": "How far joining raises the film's levels against the substrate's, from where a common vacuum level puts them."}, "search": ["the learned potential PET-MAD, with D3's dispersion, relaxed 32 placings of 2 pairs of endings, and has a work of separation of 0.83 J/m² for this one", "MoTe₂ ends, before relaxing and in one cell of its face, in Te, Mo at 1.8 Å", "NbP ends, before relaxing and in one cell of its face, in P, Nb at 0.5 Å, Nb at 1.3 Å, P at 2.4 Å"], "other_endings": ["in the same DFT with NbP ending in P, P at 0.8 Å, Nb at 1.3 Å, Nb at 2.1 Å, which ranks 0.40 J/m² behind: electron barrier 0.89 eV, hole barrier 0.32 eV, dipole +0.78 eV and work of separation 0.45 J/m²"], "bonding": "shortest distance across 2.97 Å (Nb–Te, the film's atom first); contacts within 1.17 times their covalent radii and 0.7 Å of both atoms' shortest: Nb–Te 5.2 per nm² at 2.97–3.32 Å", "structure": {"cell_A": [[0.0, 6.142, 0.0], [-12.41, -3.071, 0.0], [0.0, 0.0, 53.76]], "symbols": "Te Mo Te Te Mo Te Te Mo Te Te Mo Te Te Mo Te Te Mo Te Te Mo Te Te Mo Te Te Mo Te Te Mo Te Te Mo Te Te Mo Te Te Mo Te Te Mo Te Te Mo Te Te Mo Te Te Mo Te Te Mo Te Te Mo Te Te Mo Te Te Mo Te Te Mo Te Te Mo Te Te Mo Te Te Mo Te Te Mo Te Te Mo Te Te Mo Te P Nb Nb P P Nb Nb P P Nb Nb P P Nb Nb P P Nb Nb P P Nb Nb P P Nb Nb P P Nb Nb P P Nb Nb P P Nb Nb P P Nb Nb P P Nb Nb P P Nb Nb P P Nb Nb P P Nb Nb P P Nb Nb P", "substrate_atoms": 84, "positions_from_the_learned_potential_A": [[-8.87, 1.02, 7.16], [-10.64, 2.05, 8.95], [-8.87, 1.02, 10.74], [-10.64, 2.05, 14.22], [-8.86, 1.02, 16.02], [-10.64, 2.05, 17.81], [-8.86, 1.02, 21.34], [-10.64, 2.05, 23.14], [-8.86, 1.02, 24.93], [-10.66, 2.0, 28.44], [-8.89, 0.97, 30.22], [-10.61, 2.04, 32.01], [-5.32, 1.02, 7.16], [-7.1, 2.05, 8.95], [-5.32, 1.02, 10.74], [-7.09, 2.05, 14.22], [-5.32, 1.02, 16.02], [-7.09, 2.05, 17.81], [-5.32, 1.02, 21.34], [-7.09, 2.05, 23.14], [-5.32, 1.02, 24.93], [-7.1, 2.06, 28.44], [-5.32, 0.97, 30.19], [-7.08, 2.08, 31.89], [-7.1, 4.09, 7.16], [-8.87, -1.02, 8.95], [-7.1, 4.09, 10.74], [-8.86, -1.02, 14.22], [-7.09, 4.09, 16.02], [-8.86, -1.02, 17.81], [-7.09, 4.09, 21.34], [-8.86, -1.02, 23.14], [-7.09, 4.09, 24.93], [-8.83, -1.03, 28.38], [-7.06, 4.18, 30.19], [-8.84, -1.08, 32.05], [-1.78, 1.02, 7.16], [-3.55, 2.05, 8.95], [-1.78, 1.02, 10.74], [-3.55, 2.05, 14.22], [-1.77, 1.02, 16.02], [-3.55, 2.05, 17.81], [-1.77, 1.02, 21.34], [-3.55, 2.05, 23.14], [-1.77, 1.02, 24.93], [-3.52, 2.08, 28.46], [-1.73, 0.96, 30.2], [-3.53, 2.06, 31.88], [-3.55, 4.09, 7.16], [-5.33, -1.02, 8.95], [-3.55, 4.09, 10.74], [-5.32, -1.02, 14.22], [-3.55, 4.09, 16.02], [-5.32, -1.02, 17.81], [-3.55, 4.09, 21.34], [-5.32, -1.02, 23.14], [-3.55, 4.09, 24.93], [-5.29, -1.01, 28.37], [-3.56, 4.21, 30.25], [-5.35, -0.98, 32.14], [-10.64, -2.05, 7.16], [-0.01, 2.05, 8.95], [-10.64, -2.05, 10.74], [0.0, 2.05, 14.22], [-10.64, -2.05, 16.02], [0.0, 2.05, 17.81], [-10.64, -2.05, 21.34], [0.0, 2.05, 23.14], [-10.64, -2.05, 24.93], [-12.37, -1.02, 28.46], [-10.55, -2.08, 30.19], [-12.35, -1.11, 31.95], [-0.0, 4.09, 7.16], [-1.78, 5.12, 8.95], [-0.01, 4.09, 10.74], [-1.77, 5.12, 14.22], [0.0, 4.09, 16.02], [-1.77, 5.12, 17.81], [0.0, 4.09, 21.34], [-1.77, 5.12, 23.14], [0.0, 4.09, 24.93], [-1.76, 5.09, 28.42], [-0.03, 4.11, 30.29], [-1.81, 5.17, 32.14], [-7.97, 1.52, 46.6], [-7.34, -0.45, 45.36], [-6.51, 2.46, 44.69], [-8.53, 3.88, 44.16], [-7.72, 0.77, 43.3], [-7.09, -1.45, 42.23], [-6.27, 1.57, 41.42], [-8.29, 2.96, 40.87], [-7.48, -0.16, 40.07], [-6.85, 3.78, 38.98], [-6.03, 0.63, 38.18], [-8.05, 2.04, 37.64], [-7.24, -1.08, 36.8], [-6.58, 2.84, 35.79], [-8.9, -1.04, 34.93], [-7.76, 1.08, 34.54], [-11.07, 0.75, 46.6], [-10.45, -1.21, 45.36], [-9.61, 1.69, 44.69], [-11.63, 3.12, 44.16], [-10.83, -0.0, 43.3], [-10.19, -2.21, 42.23], [-9.38, 0.8, 41.42], [-11.39, 2.2, 40.87], [-10.58, -0.92, 40.07], [-9.95, 3.01, 38.97], [-9.13, -0.13, 38.17], [-11.14, 1.28, 37.63], [-10.34, -1.85, 36.79], [-9.69, 2.09, 35.76], [-12.03, -1.8, 34.95], [-10.91, 0.35, 34.51], [-1.76, 3.06, 46.6], [-1.14, 1.09, 45.36], [-0.3, 3.99, 44.69], [-2.32, 5.42, 44.16], [-1.52, 2.3, 43.3], [-0.88, 0.09, 42.23], [-0.07, 3.11, 41.42], [-2.08, 4.5, 40.87], [-1.27, 1.38, 40.07], [-0.64, 5.31, 38.98], [-12.23, -0.89, 38.17], [-1.84, 3.57, 37.66], [-1.02, 0.45, 36.81], [-0.41, 4.37, 35.78], [-2.66, 0.43, 35.0], [-1.65, 2.64, 34.5], [-4.87, 2.29, 46.6], [-4.24, 0.32, 45.36], [-3.41, 3.22, 44.69], [-5.42, 4.65, 44.16], [-4.62, 1.53, 43.3], [-3.98, -0.68, 42.23], [-3.17, 2.34, 41.42], [-5.19, 3.73, 40.87], [-4.37, 0.61, 40.07], [-3.75, 4.54, 38.99], [-2.93, 1.4, 38.18], [-4.95, 2.8, 37.67], [-4.13, -0.33, 36.82], [-3.51, 3.59, 35.82], [-5.75, -0.34, 34.95], [-4.7, 1.84, 34.54]], "relaxed_positions_A": [[-8.87, 1.02, 7.16], [-10.64, 2.05, 8.95], [-8.87, 1.02, 10.74], [-10.64, 2.05, 14.22], [-8.86, 1.02, 16.02], [-10.64, 2.05, 17.81], [-8.86, 1.02, 21.34], [-10.64, 2.05, 23.14], [-8.86, 1.02, 24.93], [-10.67, 2.02, 28.39], [-8.89, 1.0, 30.17], [-10.61, 2.08, 31.98], [-5.32, 1.02, 7.16], [-7.1, 2.05, 8.95], [-5.32, 1.02, 10.74], [-7.09, 2.05, 14.22], [-5.32, 1.02, 16.02], [-7.09, 2.05, 17.81], [-5.32, 1.02, 21.34], [-7.09, 2.05, 23.14], [-5.32, 1.02, 24.93], [-7.1, 2.06, 28.38], [-5.33, 1.0, 30.15], [-7.1, 2.07, 31.88], [-7.1, 4.09, 7.16], [-8.87, -1.02, 8.95], [-7.1, 4.09, 10.74], [-8.86, -1.02, 14.22], [-7.09, 4.09, 16.02], [-8.86, -1.02, 17.81], [-7.09, 4.09, 21.34], [-8.86, -1.02, 23.14], [-7.09, 4.09, 24.93], [-8.84, -1.01, 28.34], [-7.08, 4.15, 30.16], [-8.85, -1.06, 31.98], [-1.78, 1.02, 7.16], [-3.55, 2.05, 8.95], [-1.78, 1.02, 10.74], [-3.55, 2.05, 14.22], [-1.77, 1.02, 16.02], [-3.55, 2.05, 17.81], [-1.77, 1.02, 21.34], [-3.55, 2.05, 23.14], [-1.77, 1.02, 24.93], [-3.54, 2.09, 28.41], [-1.75, 0.99, 30.15], [-3.54, 2.05, 31.87], [-3.55, 4.09, 7.16], [-5.33, -1.02, 8.95], [-3.55, 4.09, 10.74], [-5.32, -1.02, 14.22], [-3.55, 4.09, 16.02], [-5.32, -1.02, 17.81], [-3.55, 4.09, 21.34], [-5.32, -1.02, 23.14], [-3.55, 4.09, 24.93], [-5.3, -1.01, 28.37], [-3.55, 4.18, 30.22], [-5.35, -0.98, 32.07], [-10.64, -2.05, 7.16], [-0.01, 2.05, 8.95], [-10.64, -2.05, 10.74], [0.0, 2.05, 14.22], [-10.64, -2.05, 16.02], [0.0, 2.05, 17.81], [-10.64, -2.05, 21.34], [0.0, 2.05, 23.14], [-10.64, -2.05, 24.93], [-12.39, -0.99, 28.41], [-10.58, -2.06, 30.13], [-12.36, -1.1, 31.93], [-0.0, 4.09, 7.16], [-1.78, 5.12, 8.95], [-0.01, 4.09, 10.74], [-1.77, 5.12, 14.22], [0.0, 4.09, 16.02], [-1.77, 5.12, 17.81], [0.0, 4.09, 21.34], [-1.77, 5.12, 23.14], [0.0, 4.09, 24.93], [-1.77, 5.1, 28.4], [-0.02, 4.13, 30.25], [-1.8, 5.2, 32.1], [-7.96, 1.51, 46.67], [-7.34, -0.46, 45.42], [-6.5, 2.44, 44.76], [-8.52, 3.87, 44.23], [-7.71, 0.76, 43.37], [-7.08, -1.46, 42.3], [-6.26, 1.56, 41.49], [-8.28, 2.95, 40.94], [-7.47, -0.17, 40.14], [-6.85, 3.78, 39.04], [-6.03, 0.63, 38.24], [-8.05, 2.04, 37.72], [-7.23, -1.09, 36.84], [-6.57, 2.84, 35.85], [-8.9, -1.07, 34.95], [-7.77, 1.07, 34.65], [-11.06, 0.74, 46.67], [-10.44, -1.23, 45.42], [-9.6, 1.68, 44.76], [-11.62, 3.1, 44.23], [-10.82, -0.01, 43.37], [-10.18, -2.23, 42.3], [-9.37, 0.79, 41.49], [-11.38, 2.19, 40.94], [-10.57, -0.94, 40.14], [-9.94, 3.01, 39.04], [-9.13, -0.14, 38.24], [-11.14, 1.28, 37.72], [-10.34, -1.86, 36.83], [-9.68, 2.08, 35.83], [-12.03, -1.81, 34.98], [-10.9, 0.34, 34.62], [-1.75, 3.05, 46.67], [-1.13, 1.08, 45.42], [-0.3, 3.98, 44.76], [-2.31, 5.41, 44.23], [-1.51, 2.29, 43.37], [-0.87, 0.08, 42.3], [-0.06, 3.09, 41.49], [-2.07, 4.49, 40.94], [-1.26, 1.37, 40.14], [-0.63, 5.31, 39.04], [-12.22, -0.9, 38.24], [-1.83, 3.57, 37.73], [-1.01, 0.43, 36.85], [-0.39, 4.36, 35.85], [-2.66, 0.43, 35.01], [-1.65, 2.65, 34.6], [-4.86, 2.28, 46.67], [-4.23, 0.31, 45.42], [-3.4, 3.21, 44.76], [-5.41, 4.64, 44.23], [-4.61, 1.52, 43.37], [-3.98, -0.69, 42.3], [-3.16, 2.33, 41.49], [-5.18, 3.72, 40.94], [-4.37, 0.6, 40.14], [-3.74, 4.54, 39.05], [-2.92, 1.39, 38.24], [-4.95, 2.8, 37.74], [-4.12, -0.34, 36.85], [-3.49, 3.59, 35.88], [-5.75, -0.34, 34.97], [-4.71, 1.84, 34.63]], "largest_force_eV_per_A": 0.078}, "run_times": ["structure search with the learned potential PET-MAD and D3 (148 atoms): 205 s on 16 vCPUs (AMD EPYC).", "r²SCAN+rVV10 potentials and edges of a bulk crystal in our DFT code (6 atoms): 4 s on 16 vCPUs (AMD EPYC).", "HSE06 band edges of a bulk crystal in our DFT code (6 atoms): 31 s on 16 vCPUs (Intel Xeon).", "r²SCAN+rVV10 relaxation of a slab in our DFT code, 5 runs (64 to 148 atoms): 72 to 769 s each on 16 vCPUs (AMD EPYC, Intel Xeon).", "r²SCAN+rVV10 single point of a slab in our DFT code, 2 runs (148 atoms): 337 to 686 s each on 60 vCPUs (AMD EPYC).", "r²SCAN+rVV10 single point of a slab in our DFT code, 3 runs (64 to 84 atoms): 64 to 187 s each on 16 vCPUs (AMD EPYC, Intel Xeon)."]}